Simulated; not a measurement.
{"property": "how strain changes a point defect's energies", "host": "crystalline InGaZnO4 with Ga and Zn ordered", "formula": "InGaZnO4", "defect": "Nb on a site of Ga", "symbol": "Nb_Ga", "method": "Plane-wave PAW DFT, in a supercell of 168 sites with one k-point away from Γ, Gaussian smearing of 0.01 eV and no symmetry, at 0 K and without vibrations, dispersion or spin–orbit coupling. Each charge starts from its own lowest site, structure and spin, which a search of many sites, rebonded shapes and random moves had found in r²SCAN and HSE06, without strain. HSE06 relaxed the atoms to 0.005 eV/Å without strain, and to 0.01 at each strain of the series. DD-r²SCAN and r²SCAN each moved the atoms again, without strain. Each method has its own lattice and elastic constants, and its cutoff's middle is 510 eV in HSE06, 570 eV in DD-r²SCAN and 570 eV in r²SCAN. DD-r²SCAN is a dielectric-dependent global hybrid on r²SCAN, whose 24.7% of exact exchange is the inverse of r²SCAN's optical permittivity. Each relaxed cell was searched for lower electronic states. A strained one starts from the unstrained structure and magnetic order, so another form may come lower under strain. Dipoles come from the stress less the perfect supercell's, averaged over the defect's own symmetry. Charged formation energies have Kumagai and Oba's correction, with r²SCAN's static permittivity and its slope in the strain. Their dipoles take the band edge's own slope, in place of the program's estimated offset.", "known_error": "Against measurements, and as a share of their mean size, HSE06 missed the volumes of 12 dopants in Si, Ge, GaAs and diamond by 20% on average, the pressure shifts of 16 levels in Si, Ge, GaAs and InP by 19%, and the traceless dipoles of 6 defects in Si and diamond by 26%, with every clear sign right. Most of those levels' shifts are largely the band's own. No other host was checked, and so no oxide or nitride.", "definitions": "Strain and stress are positive in tension. The conventional cell's a lies along x and its b in the plane of x and y, and tensors are listed as xx, yy, zz, yz, xz and xy. The elastic dipole is minus the formation energy's slope in the strain, with the atoms' chemical potentials fixed. The relaxation volume is that energy's slope in the pressure, where 1 Å³ is 6.24 meV/GPa. It's the crystal's change of volume at a fixed number of sites. An atom's listed neighbours are only its nearest, and may leave out bonds that are over about a tenth longer. A charged defect's values depend on where its electrons go, and have the Fermi level tied to the valence band's top unless they name the conduction band. Where a strain splits either edge, dipoles and slopes take its mean, while the series takes the highest valence state and the lowest conduction one. Under biaxial strain the crystal is a film on the named plane with a free face, and under uniaxial stress a bar along the named direction with free sides, both by linear elasticity. The values hold only for the printed form and its copies under the host's symmetry. Any form on an unlike site or along an unlike bond wasn't strained, though it can lie close in energy and have slopes of the other sign.", "notes": [], "host_crystal": {"space_group": "P2/m", "a_b_c_Å": {"HSE06": [5.751, 3.292, 8.862], "DD-r²SCAN": [5.718, 3.272, 8.774], "r²SCAN": [5.758, 3.296, 8.828]}, "β_in_HSE06_degrees": 103.1, "volume_per_atom_Å3": {"HSE06": 11.67, "DD-r²SCAN": 11.42, "r²SCAN": 11.65}, "bulk_modulus_GPa": {"HSE06": 171, "DD-r²SCAN": 189, "r²SCAN": 176}, "elastic_constants_in_HSE06_GPa": {"C11": 278, "C12": 146, "C13": 133, "C15": 8, "C22": 283, "C23": 132, "C25": -10, "C33": 206, "C35": 2, "C44": 73, "C46": -11, "C55": 71, "C66": 66}, "band_gap_eV": {"HSE06": 3.03, "DD-r²SCAN": 4.2, "r²SCAN": 1.79}, "gap_under_pressure_meV_per_GPa": {"HSE06": 23.1, "DD-r²SCAN": 23.0, "r²SCAN": 19.7}, "dipole_to_add_per_unit_charge_for_the_conduction_band_in_HSE06_eV": [6.1, 8.3, 1.0, 0.0, 0.0, 0.0]}, "states": [{"charge": 2, "net_spin_μB": 0, "structure_in_HSE06": {"point_group_within_0.1_Å": "m", "in_words": "One Nb has 4 O at 1.82 to 1.91 Å and 1 O at 2.17 Å, and lies on a site of Ga, which in the perfect crystal has 5 neighbours at a mean 1.95 Å.", "nearest_atoms_Å": ["Nb 0.00 0.00 0.00", "O -1.82 0.00 -0.13", "O 0.90 1.64 -0.19", "O 0.90 -1.65 -0.18", "O 0.04 0.00 1.91", "O -0.06 0.00 -2.17"]}, "Bader_charges_and_volumes_in_HSE06": "Nb +2.85 e and 9.9 Å³; the perfect host's Ga +1.99 e and 8.0 Å³; the perfect host's In +1.98 e and 11.6 Å³; the perfect host's O -1.33 e and 13.1 Å³; the perfect host's Zn +1.35 e and 9.8 Å³", "elastic_dipole_eV": {"HSE06": [8.5, 5.6, 18.9, 0.0, 0.3, 0.0], "DD-r²SCAN": [9.3, 6.4, 20.6, 0.0, 0.2, 0.0], "r²SCAN": [9.2, 6.8, 20.6, 0.0, -0.2, 0.0]}, "relaxation_volume_Å3": {"HSE06": 12.4, "DD-r²SCAN": 12.0, "r²SCAN": 12.7}, "relaxation_volume_with_the_Fermi_level_at_the_conduction_band_Å3": {"HSE06": 19.8, "DD-r²SCAN": 19.3, "r²SCAN": 19.1}, "slopes_of_the_formation_energy": {"meV_per_%_of_biaxial_strain": {"(0 0 1)": {"HSE06": 102, "DD-r²SCAN": 96, "r²SCAN": 95}}, "meV_per_%_of_strain_under_uniaxial_stress": {"[1 0 0]": {"HSE06": 17, "DD-r²SCAN": 13, "r²SCAN": 16}}}}], "agreement_of_the_methods": "Each of the defect's volumes and slopes has 3 methods. Of the 4 that aren't close to zero, they agree on every sign, and their range is a median 7% of the largest size.", "series_in_HSE06": {"hydrostatic_pressure": {"volume_change_%": [-1.5, 0.0, 1.5], "pressure_GPa": [2.68, 0.0, -2.45], "band_gap_eV": [3.092, 3.032, 2.974], "charge_+2": {"change_in_formation_energy_meV": [199, 0, -192], "the_same_at_the_conduction_band_meV": [318, 0, -309], "mean_distance_from_Nb_to_its_4_nearest_O_Å": [1.869, 1.873, 1.877]}}, "biaxial_strain_on_(0 0 1)": {"strain_%": [-2.0, -1.0, 0.0, 1.0, 2.0], "stress_GPa": [-5.47, -2.64, 0.0, 2.47, 4.77], "volume_change_per_unit_strain": 0.71, "band_gap_eV": [3.303, 3.166, 3.032, 2.904, 2.783], "rise_of_the_valence_top_beyond_its_mean_slope_meV": [0, 0, 0, -1, -5], "charge_+2": {"change_in_formation_energy_meV": [-179, -94, 0, 96, 192], "the_same_at_the_conduction_band_meV": [362, 173, 0, -161, -307], "mean_distance_from_Nb_to_its_4_nearest_O_Å": [1.869, 1.871, 1.873, 1.875, 1.878]}}, "uniaxial_stress_along_[1 0 0]": {"strain_%": [-1.0, 0.0, 1.0], "stress_GPa": [-1.73, 0.0, 1.7], "volume_change_per_unit_strain": 0.24, "band_gap_eV": [3.063, 3.032, 3.002], "charge_+2": {"change_in_formation_energy_meV": [-16, 0, 13], "the_same_at_the_conduction_band_meV": [45, 0, -48], "mean_distance_from_Nb_to_its_4_nearest_O_Å": [1.873, 1.873, 1.874]}}}, "run_times": ["HSE06 relaxation and search for lower states of the perfect supercell, in the DFT code (168 atoms): 39 s on one H100.", "HSE06 relaxation and search for lower states, in the DFT code (168 atoms): 38 s on one H200.", "HSE06 relaxations and searches for lower states under strain of the perfect supercell, in the DFT code, 3 runs (168 atoms): 62 to 110 s each on one H200.", "HSE06 relaxations and searches for lower states under strain, in the DFT code (168 atoms): 205 s on one H200.", "DD-r²SCAN relaxation and search for lower states of the perfect supercell, in the DFT code (168 atoms): 48 s on one H200.", "DD-r²SCAN relaxation and search for lower states, in the DFT code (168 atoms): 45 s on one H200.", "r²SCAN relaxation and search for lower states of the perfect supercell, in the DFT code (168 atoms): 88 s on 16 vCPUs (AMD EPYC).", "r²SCAN relaxation and search for lower states, in the DFT code (168 atoms): 188 s on 16 vCPUs (AMD EPYC)."]}